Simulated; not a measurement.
{"reaction": "Ru(CH2CHCH2)2 + NH3 → RuH(CH2CHCH2)2(NH2)", "what": "Oxidative addition in the gas: the metal inserts into the N–H bond of NH3.", "abbreviations": {"CH2CHCH2": "allyl"}, "about": "One reaction of two uncharged molecules in the gas. The first is a precursor for atomic layer or chemical vapour deposition, a fragment of one or the product of its earlier exchanges, and the other a co-reactant, etchant, by-product or radical that it may meet. Such reactions run where doses overlap, and are only analogues of those on a surface. The reaction was listed by rule, so the same pair may react faster in another way, and its molecules may never have been made. Each is taken as a monomer, though some, such as BH3 and many of Al's, dimerise. Formulas show which atoms are joined, and no multiple bonds.", "method": {"program": "PySCF 2.15.1, in Gaussian basis sets with density fitting. Elements beyond Kr have scalar-relativistic core potentials, and lighter ones no relativity.", "search": "The learned potential OrbMol-v2 searched each molecule's shapes, conformers and spins. It sought the path from random guesses with the bonds half made, and by drawing the free molecules together, and followed each saddle down on both sides. Isomers of one complex are taken to interconvert freely.", "structures": "The lowest few forms of each molecule and the lowest path's saddles were relaxed in ωB97X-D3(BJ), in def2-TZVP with def2-SVP on C and H. So were that path's intermediates, and the reactants' complex and the deepest one where the potential binds them by over 34 kJ/mol, in one whole spin. That functional also gave the harmonic vibrations (by finite differences), the dipoles, the Mayer bond orders and the Hirshfeld charges, whose free atoms are spherical, spin-restricted Hartree–Fock ones.", "energies": "Single points on those structures in def2-TZVPD, with no counterpoise correction. ωB97M-V is the main method, and each molecule has the spin that is lowest in it. Open shells are unrestricted, and so is a singlet saddle, pair's complex or molecule with a partly filled d shell, where ωB97X-D3(BJ) finds that lower. Those states were tested for stability only in that functional, from which the others start. The d⁰ molecules of Cr, Ru and Os were tested too, unless a doubt says otherwise, but are taken as open shells only where all four functionals prefer that by 8 kJ/mol or more, since exact exchange favours it. Other singlet molecules are restricted and untested. r²SCAN has no exact exchange, and usually puts barriers too low. Spin–orbit coupling is left out, but for the levels of free O, OH and halogen atoms, which are from separate first-order PBE0 runs in our DFT code.", "CCSD(T)": "On restricted Hartree–Fock orbitals with a frozen core, in def2-TZVPP, plus MP2's change on going to def2-QZVPP. It isn't extrapolated to a complete basis. Transition metals' outer s and p shells, and the d shells of Ga to Br and In to I, are correlated in these valence bases with no counterpoise correction, which overbinds their saddles and complexes (by up to 26 kJ/mol, or 39%, in a few tests in MP2).", "thermal_terms": "Ideal gases at 1 bar, of rigid rotors with unscaled harmonic vibrations, each in one conformer. The entropy of modes under about 100 cm⁻¹ is damped by Grimme's formula. All the methods share these terms.", "rates": "Transition-state theory from the free reactants over each saddle, with Eckart's tunnelling. That is in series with their meeting, as hard spheres 5 Å across, and with the products' parting, by detailed balance with such a meeting (or for a single product, with its falling apart at kT/h). They're forward rates, in the limit of high pressure, with any complex in a steady state. An error of 10 kJ/mol changes one eightfold at 300 °C. The shared entropies' error can be tenfold too, and isn't in the spread."}, "known_errors": ["Against measurements on small molecules, ωB97M-V missed three of our five marks. Its reaction enthalpies are off by 7 kJ/mol on average (8%) in 27 cases with no transition metal, which passed, and by 20 (24%) in 14 with one, which missed. Its 16 rates of abstraction are off threefold on average, which passed. Its 12 other rates are off twentyfold, and their changes between like cases by 106%, which missed. The worst are its only two of transition metals: Ti(NMe2)4 with NH3 is ten million times too slow, for no known reason, and Fe(CO)4 with H2, which changes spin, 20,000 times too fast. Its 20 activation energies are off by 7 kJ/mol (42%), which missed. In that order CCSD(T), which lacks that Ti case, is off by 6%, 16%, elevenfold, eightfold and 21%. Four more cases have no calculated rate. Nearly all the rates are of silanes and germanes, and none is of Mo, W, Ru, Rh or Ir, nor of an exchange between centres, a silylation, an addition to an oxo or a transfer of O.", "In 47 random cases with a rate, most of them small, a separate search from other random starts gave one over ten times higher in 1 (2%), by 300,000 times, and over ten times lower in 2.", "DFT refines only the potential's lowest saddle for a stage, unless that fails. "], "molecules": {"Ru(CH2CHCH2)2": {"spin": "singlet", "other_spins_over_it_kJ_mol": {"triplet": {"ωB97M-V": 5.4, "PW6B95-D3(BJ)": 14.0, "PBE0-D3(BJ)": 3.5, "r²SCAN-D4": 4.9}}, "charges_e": ["Ru +0.36"], "dipole_D": 0.32, "symmetry_number": 2}, "NH3": {"spin": "singlet", "reacting_bonds": ["N–H 1.01 Å, order 1.00"], "charges_e": ["N -0.33"], "dipole_D": 1.7, "symmetry_number": 3}, "RuH(CH2CHCH2)2(NH2)": {"spin": "singlet", "reacting_bonds": ["Ru–N 1.94 Å, order 0.96", "Ru–H 1.54 Å, order 0.91"], "charges_e": ["Ru +0.43"], "dipole_D": 0.8, "symmetry_number": 1}}, "the_parted_bond_in_the_product": "N–H 2.65 Å, order 0.05", "reaction_enthalpy_at_298_K_kJ_mol": {"ωB97M-V": -35.9, "PW6B95-D3(BJ)": -31.4, "PBE0-D3(BJ)": -41.7, "r²SCAN-D4": -67.8, "CCSD(T)": -58.1, "range": "36.4 kJ/mol, 77% of their mean size", "signs": "agree"}, "of_which_zero_point_kJ_mol": 10.3, "reaction_entropy_at_298_K_J_mol_K": -158.9, "ωB97M-V_reaction_free_energy_at_1_bar_kJ_mol": {"100 °C": 23.5, "200 °C": 39.4, "300 °C": 55.1, "400 °C": 70.6}, "paths": [{"whole_spin": "singlet", "tries": 208, "path": "The lowest found. A lower one may exist.", "stages": [{"saddle_between": "the reactants' complex and the product, by descents on the potential, whose saddle is like this one", "imaginary_mode_cm-1": "1051i", "enthalpy_over_the_free_reactants_at_298_K_kJ_mol": {"ωB97M-V": 20.2, "PW6B95-D3(BJ)": 22.3, "PBE0-D3(BJ)": 10.9, "r²SCAN-D4": -8.5, "CCSD(T)": -2.9, "range": "30.8 kJ/mol, 238% of their mean size", "signs": "differ"}, "of_which_zero_point_kJ_mol": 4.3, "entropy_at_298_K_J_mol_K": -161.3, "parting": ["N–H 1.52 Å, order 0.40"], "forming": ["Ru–N 2.02 Å, order 0.62", "Ru–H 1.60 Å, order 0.58"], "charge_on_the_first_reactants_atoms_e": 0.08, "structure_Å": "Ru 0.00 0.00 0.00; C -1.04 -1.90 -0.26; H -1.47 -2.13 -1.25; H -1.73 -2.00 0.58; C 0.34 -2.09 -0.06; H 0.99 -2.44 -0.87; C 0.87 -1.54 1.15; H 1.96 -1.54 1.28; H 0.33 -1.69 2.09; C 0.78 2.02 0.08; H 0.44 2.46 -0.87; H 0.63 2.65 0.97; C 1.85 1.10 0.06; H 2.47 0.95 0.95; C 1.89 0.18 -1.02; H 2.64 -0.62 -1.01; H 1.61 0.53 -2.02; N -1.84 0.74 0.40; H -0.73 0.38 1.37; H -2.00 1.63 0.85; H -2.63 0.14 0.58"}], "lowest_complexes_found": [{"what": "the reactants' complex", "enthalpy_over_the_free_reactants_at_298_K_kJ_mol": {"ωB97M-V": -93.9, "PW6B95-D3(BJ)": -86.6, "PBE0-D3(BJ)": -93.0, "r²SCAN-D4": -93.6, "range": "7.3 kJ/mol, 8% of their mean size", "signs": "agree"}, "entropy_at_298_K_J_mol_K": -144.6, "parting": ["N–H 1.02 Å, order 0.97"], "forming": ["Ru–N 2.20 Å, order 0.32", "Ru–H 2.68 Å, order 0.00"], "charge_on_the_first_reactants_atoms_e": -0.21}]}], "rates": {"°C": [100, 200, 300, 400], "log10_rate_constant_cm3_per_molecule_and_s": {"ωB97M-V": [-17.3, -16.7, -16.2, -15.8], "PW6B95-D3(BJ)": [-17.6, -16.9, -16.3, -15.9], "PBE0-D3(BJ)": [-16.0, -15.6, -15.3, -15.0], "r²SCAN-D4": [-13.6, -13.7, -13.7, -13.6], "CCSD(T)": [-14.3, -14.2, -14.1, -14.0], "range": [4.0, 3.2, 2.6, 2.3]}, "ωB97M-V_log10_chance_per_collision": [-8.1, -7.5, -7.0, -6.6], "ωB97M-V_limited_at_300_°C_by": "a saddle", "ωB97M-V_tunnelling_factor_at_the_highest_saddle": [2.1, 1.6, 1.4, 1.3]}, "doubts": ["A single product has to lose its energy in collisions, so at a reactor's low pressure the rate can be far lower, or the product may fall apart in another way."], "run_times": ["search over shapes, conformers and spins, with the learned potential OrbMol-v2, 3 runs (4 to 21 atoms): 12 to 150 s each on 4 vCPUs (AMD EPYC, Intel Xeon).", "ωB97X-D3(BJ) relaxations and vibrations, and single points in four functionals, in PySCF, 2 runs (17 to 21 atoms): 1,658 to 2,016 s each on 8 vCPUs (Intel Xeon).", "ωB97X-D3(BJ) relaxations and vibrations, and single points in four functionals, in PySCF (4 atoms): 16 s on 4 vCPUs (AMD EPYC).", "search for a reaction's path, with the learned potential OrbMol-v2, 2 runs (21 atoms): 534 to 775 s each on 16 vCPUs (AMD EPYC).", "ωB97X-D3(BJ) saddle search and vibrations, and single points in four functionals, in PySCF (21 atoms): 1,091 s on 8 vCPUs (AMD EPYC).", "ωB97X-D3(BJ) relaxation of a complex, its vibrations, and single points in four functionals, in PySCF (21 atoms): 1,975 s on 8 vCPUs (AMD EPYC).", "CCSD(T) in a triple-zeta basis, and MP2 in that and a quadruple-zeta one, in PySCF, 3 runs (17 to 21 atoms): 2,769 to 7,242 s each on 32 vCPUs (AMD EPYC).", "CCSD(T) in a triple-zeta basis, and MP2 in that and a quadruple-zeta one, in PySCF (4 atoms): 8 s on 4 vCPUs (AMD EPYC)."]}